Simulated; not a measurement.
{"reaction": "NiCl2 + PH3 → Ni(PH2)Cl + HCl", "what": "Protolysis in the gas: the PH2 of PH3 takes the place of Cl on Ni, and that leaves with its H.", "about": "One reaction of two uncharged molecules in the gas. The first is a precursor for atomic layer or chemical vapour deposition, a fragment of one or the product of its earlier exchanges, and the other a co-reactant, etchant, by-product or radical that it may meet. Such reactions run where doses overlap, and are only analogues of those on a surface. The reaction was listed by rule, so the same pair may react faster in another way, and its molecules may never have been made. Each is taken as a monomer, though some, such as BH3 and many of Al's, dimerise. Formulas show which atoms are joined, and no multiple bonds.", "method": {"program": "PySCF 2.15.1, in Gaussian basis sets with density fitting. Elements beyond Kr have scalar-relativistic core potentials, and lighter ones no relativity.", "search": "The learned potential OrbMol-v2 searched each molecule's shapes, conformers and spins. It sought the path from random guesses with the bonds half made, and by drawing the free molecules together, and followed each saddle down on both sides. Isomers of one complex are taken to interconvert freely.", "structures": "The lowest few forms of each molecule and the lowest path's saddles were relaxed in ωB97X-D3(BJ), in def2-TZVP with def2-SVP on C and H. So were that path's intermediates, and the reactants' complex and the deepest one where the potential binds them by over 34 kJ/mol, in one whole spin. That functional also gave the harmonic vibrations (by finite differences), the dipoles, the Mayer bond orders and the Hirshfeld charges, whose free atoms are spherical, spin-restricted Hartree–Fock ones.", "energies": "Single points on those structures in def2-TZVPD, with no counterpoise correction. ωB97M-V is the main method, and each molecule has the spin that is lowest in it. Open shells are unrestricted, and so is a singlet saddle, pair's complex or molecule with a partly filled d shell, where ωB97X-D3(BJ) finds that lower. Those states were tested for stability only in that functional, from which the others start. The d⁰ molecules of Cr, Ru and Os were tested too, unless a doubt says otherwise, but are taken as open shells only where all four functionals prefer that by 8 kJ/mol or more, since exact exchange favours it. Other singlet molecules are restricted and untested. r²SCAN has no exact exchange, and usually puts barriers too low. Spin–orbit coupling is left out, but for the levels of free O, OH and halogen atoms, which are from separate first-order PBE0 runs in our DFT code.", "CCSD(T)": "On restricted Hartree–Fock orbitals with a frozen core, in def2-TZVPP, plus MP2's change on going to def2-QZVPP. It isn't extrapolated to a complete basis. Transition metals' outer s and p shells, and the d shells of Ga to Br and In to I, are correlated in these valence bases with no counterpoise correction, which overbinds their saddles and complexes (by up to 26 kJ/mol, or 39%, in a few tests in MP2).", "thermal_terms": "Ideal gases at 1 bar, of rigid rotors with unscaled harmonic vibrations, each in one conformer. The entropy of modes under about 100 cm⁻¹ is damped by Grimme's formula. All the methods share these terms.", "rates": "Transition-state theory from the free reactants over each saddle, with Eckart's tunnelling. That is in series with their meeting, as hard spheres 5 Å across, and with the products' parting, by detailed balance with such a meeting (or for a single product, with its falling apart at kT/h). They're forward rates, in the limit of high pressure, with any complex in a steady state. An error of 10 kJ/mol changes one eightfold at 300 °C. The shared entropies' error can be tenfold too, and isn't in the spread."}, "known_errors": ["Against measurements on small molecules, ωB97M-V missed three of our five marks. Its reaction enthalpies are off by 7 kJ/mol on average (8%) in 27 cases with no transition metal, which passed, and by 20 (24%) in 14 with one, which missed. Its 16 rates of abstraction are off threefold on average, which passed. Its 12 other rates are off twentyfold, and their changes between like cases by 106%, which missed. The worst are its only two of transition metals: Ti(NMe2)4 with NH3 is ten million times too slow, for no known reason, and Fe(CO)4 with H2, which changes spin, 20,000 times too fast. Its 20 activation energies are off by 7 kJ/mol (42%), which missed. In that order CCSD(T), which lacks that Ti case, is off by 6%, 16%, elevenfold, eightfold and 21%. Four more cases have no calculated rate. Nearly all the rates are of silanes and germanes, and none is of Mo, W, Ru, Rh or Ir, nor of an exchange between centres, a silylation, an addition to an oxo or a transfer of O.", "In 47 random cases with a rate, most of them small, a separate search from other random starts gave one over ten times higher in 1 (2%), by 300,000 times, and over ten times lower in 2.", "DFT refines only the potential's lowest saddle for a stage, unless that fails. "], "molecules": {"NiCl2": {"spin": "triplet", "reacting_bonds": ["Ni–Cl 2.07 Å, order 1.15"], "charges_e": ["Ni +0.41"], "dipole_D": 0.01, "symmetry_number": 2}, "PH3": {"spin": "singlet", "reacting_bonds": ["H–P 1.42 Å, order 0.98"], "dipole_D": 0.72, "symmetry_number": 3}, "Ni(PH2)Cl": {"spin": "triplet", "other_spins_over_it_kJ_mol": {"singlet, as one determinant that mixes spins (⟨S²⟩ is 0.91 in ωB97M-V), so the pure spin's gap can be twice this": {"ωB97M-V": 23.2, "PW6B95-D3(BJ)": 25.4, "PBE0-D3(BJ)": 27.8, "r²SCAN-D4": 23.2}}, "reacting_bonds": ["Ni–P 2.14 Å, order 1.20"], "charges_e": ["Ni +0.27"], "dipole_D": 4.45, "symmetry_number": 1}, "HCl": {"spin": "singlet", "reacting_bonds": ["H–Cl 1.28 Å, order 0.99"], "dipole_D": 1.26, "symmetry_number": 1}}, "reaction_enthalpy_at_298_K_kJ_mol": {"ωB97M-V": 91.8, "PW6B95-D3(BJ)": 85.5, "PBE0-D3(BJ)": 78.7, "r²SCAN-D4": 79.9, "CCSD(T)": 98.3, "range": "19.6 kJ/mol, 23% of their mean size", "signs": "agree"}, "of_which_zero_point_kJ_mol": -5.2, "reaction_entropy_at_298_K_J_mol_K": 20.1, "ωB97M-V_reaction_free_energy_at_1_bar_kJ_mol": {"100 °C": 84.2, "200 °C": 81.9, "300 °C": 79.4, "400 °C": 76.8}, "paths": [{"whole_spin": "triplet", "tries": 192, "path": "The lowest found. A lower one may exist.", "stages": [{"saddle_between": "the reactants' complex and the products' complex, by descents in DFT", "imaginary_mode_cm-1": "617i", "enthalpy_over_the_free_reactants_at_298_K_kJ_mol": {"ωB97M-V": 78.6, "PW6B95-D3(BJ)": 73.0, "PBE0-D3(BJ)": 56.3, "r²SCAN-D4": 62.1, "CCSD(T)": 83.1, "range": "26.8 kJ/mol, 38% of their mean size", "signs": "agree"}, "of_which_zero_point_kJ_mol": -4.4, "entropy_at_298_K_J_mol_K": -121.6, "parting": ["Ni–Cl 2.41 Å, order 0.46", "H–P 1.86 Å, order 0.33"], "forming": ["Ni–P 2.31 Å, order 0.85", "H–Cl 1.44 Å, order 0.62"], "charge_on_the_first_reactants_atoms_e": -0.06, "spin_on_them": 1.84, "structure_Å": "Ni 0.00 0.00 0.00; Cl 1.86 1.36 0.70; Cl -0.56 -1.36 -1.53; P -0.92 0.94 1.89; H -1.38 -0.07 2.76; H -2.14 1.57 1.57; H 0.81 1.58 1.67"}], "lowest_complexes_found": [{"what": "the reactants' complex", "enthalpy_over_the_free_reactants_at_298_K_kJ_mol": {"ωB97M-V": -79.8, "PW6B95-D3(BJ)": -79.9, "PBE0-D3(BJ)": -88.9, "r²SCAN-D4": -91.2, "range": "11.4 kJ/mol, 13% of their mean size", "signs": "agree"}, "entropy_at_298_K_J_mol_K": -115.2, "parting": ["Ni–Cl 2.13 Å, order 0.97", "H–P 1.41 Å, order 0.96"], "forming": ["Ni–P 2.32 Å, order 0.66", "H–Cl 3.63 Å, order 0.00"], "charge_on_the_first_reactants_atoms_e": -0.31, "spin_on_them": 1.89}]}], "rates": {"°C": [100, 200, 300, 400], "log10_rate_constant_cm3_per_molecule_and_s": {"ωB97M-V": [-23.8, -21.3, -19.6, -18.4], "PW6B95-D3(BJ)": [-23.0, -20.7, -19.1, -17.9], "PBE0-D3(BJ)": [-20.7, -18.8, -17.6, -16.7], "r²SCAN-D4": [-21.5, -19.5, -18.1, -17.1], "CCSD(T)": [-24.4, -21.8, -20.0, -18.7], "range": [3.7, 3.0, 2.4, 2.0]}, "ωB97M-V_log10_chance_per_collision": [-14.4, -11.9, -10.3, -9.1], "ωB97M-V_limited_at_300_°C_by": "a saddle", "ωB97M-V_tunnelling_factor_at_the_highest_saddle": [1.0, 1.0, 1.0, 1.0]}, "doubts": ["Some of these results are doubtful; see the notes after them."], "notes_on_the_results": {"doubts": ["CCSD(T) is unsure for Ni(PH2)Cl, whose T1 diagnostic is 0.072."]}, "run_times": ["search over shapes, conformers and spins, with the learned potential OrbMol-v2, 4 runs (2 to 5 atoms): 10 to 16 s each on 4 vCPUs (AMD EPYC, Intel Xeon).", "ωB97X-D3(BJ) relaxations and vibrations, and single points in four functionals, in PySCF, 2 runs (3 to 5 atoms): 596 to 1,116 s each on 16 vCPUs (AMD EPYC).", "ωB97X-D3(BJ) relaxations and vibrations, and single points in four functionals, in PySCF, 2 runs (2 to 4 atoms): 8 to 21 s each on 4 vCPUs (AMD EPYC).", "search for a reaction's path, with the learned potential OrbMol-v2, 2 runs (7 atoms): 93 to 266 s each on 16 vCPUs (AMD EPYC).", "ωB97X-D3(BJ) saddle search and vibrations, and single points in four functionals, in PySCF (7 atoms): 2,208 s on 8 vCPUs (AMD EPYC).", "ωB97X-D3(BJ) relaxation of a complex, its vibrations, and single points in four functionals, in PySCF (7 atoms): 756 s on 8 vCPUs (AMD EPYC).", "CCSD(T) in a triple-zeta basis, and MP2 in that and a quadruple-zeta one, in PySCF (7 atoms): 1,952 s on 16 vCPUs (AMD EPYC).", "CCSD(T) in a triple-zeta basis, and MP2 in that and a quadruple-zeta one, in PySCF, 2 runs (3 to 5 atoms): 410 to 538 s each on 8 vCPUs (AMD EPYC).", "CCSD(T) in a triple-zeta basis, and MP2 in that and a quadruple-zeta one, in PySCF, 2 runs (2 to 4 atoms): 4 to 7 s each on 4 vCPUs (AMD EPYC)."]}